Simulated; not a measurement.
{"formula": "Fr2RbHg2F7", "space_group": "I4/mmm", "property": "orbital make-up of the electronic states", "method": {"name": "r²SCAN, with Löwdin's projections of the states", "program": "our DFT code", "known_error": "In our tests on 61 crystals, our DFT code and VASP agreed within 0.05 eV on a centre and 1 point on a share nine times in ten, but another choice of orbitals often changes a share by 10 to 60% of itself, and typically moves a centre by 0.1 eV, or by 0.3 for an early metal's d and 0.7 for a metal's p."}, "notes": ["Our DFT code projects the states on free atoms' orbitals, made orthogonal by Löwdin's method, and our own script averages over energy, so counts and shares are approximate.", "A shell's centre is the mean energy of the middle 80% of its filled states, over all its element's atoms, and its marks are the means around their 10% and 90% points. Its count includes its share of the bonds, so a formally empty shell has one too.", "What a shell has below the lowest energy that is counted, as in the 2s bands of N, O and F, is left out, so its count can be short.", "Energies are from the valence-band top, and states are counted down to −12 eV, or −17 for Rb 4p and Hg 5d. A shell may have gaps between its marks, so its centre is a mean and needn't be a level. Weight in a distant band can pull a mark far out, and the centre too.", "The shares of the highest filled and the lowest empty state are means over any states that are degenerate with them. Those within 0.3 eV can differ, since a flatter band nearby can outweigh that state.", "These states are calculated without spin–orbit coupling, which would split Hg 5d and Rb 4p.", "The remaining notes are on the crystal's structure and ground state.", "Nearly all the compounds of Fr from which the hull is built are copies of like elements' compounds, so a missing competing phase is likelier than usual.", "The gap of a halide in r²SCAN is typically 25 to 35% too narrow, by our tests.", "With spin–orbit coupling a gap in r²SCAN is usually too narrow, so it needn't be nearer the real one than the gap without."], "caution": "Some of these results are doubtful; see the notes after them.", "structure": {"cell": {"a": 4.611, "c": 23.809}, "sites": [["Fr", "4e", 0, 0, 0.1822], ["Rb", "2a", 0, 0, 0], ["Hg", "4e", 0, 0, 0.4054], ["F", "2b", 0, 0, 0.5], ["F", "4e", 0, 0, 0.3106], ["F", "8g", 0, 0.5, 0.0895]], "relaxed_in": "r²SCAN", "starting_structure": "a guess, made by putting other elements into another crystal's structure, with its cell estimated from like compounds, by learned potentials and a fit to DFT's volumes"}, "values": {"filled_shells": {"Rb 4p": {"electrons_per_atom": 6.0, "centre_eV": -8.71, "lower_mark_eV": -8.8, "upper_mark_eV": -8.6}, "Hg 5d": {"electrons_per_atom": 9.9, "centre_eV": -4.32, "lower_mark_eV": -5.8, "upper_mark_eV": -1.5}, "F 2p": {"electrons_per_atom": 5.8, "centre_eV": -2.52, "lower_mark_eV": -5.1, "upper_mark_eV": -1.5}}, "shares_within_0.3_eV_of_the_valence_band_top_percent": {"F 2p": 63, "Hg 5d": 35, "the rest": 1}, "shares_within_0.3_eV_of_the_conduction_band_bottom_percent": {"F 2p": 11, "Hg 5d": 1, "the rest": 89}, "shares_of_the_highest_filled_state_percent": {"F 2p": 64, "Hg 5d": 36}, "shares_of_the_lowest_empty_state_percent": {"F 2p": 9, "Hg 5d": 1, "the rest": 91}}, "ground_state": {"method": "r²SCAN", "program": "our DFT code", "energy_above_hull_meV_per_atom": 7, "magnetic_order": "none"}, "notes_on_the_results": {"notes": ["The highest energy at which Rb 4p holds most of the states is −8.61 eV, and the next band begins 2.45 eV above that.", "The rest of the states lies in shells that aren't named, such as most elements' outer s, or in no orbital, as between the atoms. At the conduction-band bottom it is so large that the named shells are a poor description. Most metals' empty p shells aren't projected on, so their neighbours' counts and shares take in part of that weight."]}, "run_times": {"this_property": ["Our DFT code, r²SCAN single point with density of states (12 atoms, 6×6×6 k-mesh, 12×12×12 k-mesh for the density of states): 20 s on 16 vCPUs (AMD EPYC)."]}}